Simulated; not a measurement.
{"formula": "Y2Ni2GaAl", "space_group": "Pm", "property": "plasma frequency and Fermi velocity", "method": {"name": "r²SCAN", "program": "The DFT code and BoltzTraP2 26.3.1", "known_error": "In our tests on 28 metals, its plasma frequencies missed the measured ones by 13% in the median and were mostly too high, most of all in the magnets Fe and FeSn, at 1.7 and 2.6 times the measured."}, "notes": ["BoltzTraP2 interpolated the bands from 3570 irreducible k-points. The sums over the Fermi surface are at 300 K, without spin–orbit coupling. The plasma frequency is Drude's, unscreened. All electrons are taken to have one mean free path λ, which isn't calculated. Correlations that make electrons heavier are left out."], "structure": {"cell": {"a": 6.975, "b": 3.826, "c": 12.036, "beta": 90.15}, "sites": [["Y", "1a", 0, 0, 0], ["Y", "1a", 0.0032, 0, 0.4152], ["Y", "1a", 0.1298, 0, 0.7056], ["Y", "1a", 0.4997, 0, 0.9129], ["Y", "1a", 0.5082, 0, 0.5016], ["Y", "1a", 0.6321, 0, 0.2066], ["Ni", "1a", 0.2143, 0, 0.2074], ["Ni", "1a", 0.7141, 0, 0.7074], ["Ni", "1b", 0.2055, 0.5, 0.8757], ["Ni", "1b", 0.2161, 0.5, 0.5379], ["Ni", "1b", 0.7064, 0.5, 0.0375], ["Ni", "1b", 0.7092, 0.5, 0.3733], ["Ga", "1b", 0.4722, 0.5, 0.7071], ["Ga", "1b", 0.8359, 0.5, 0.5873], ["Ga", "1b", 0.9742, 0.5, 0.2079], ["Al", "1b", 0.3279, 0.5, 0.0905], ["Al", "1b", 0.3315, 0.5, 0.3248], ["Al", "1b", 0.8272, 0.5, 0.8223]], "relaxed_in": "r²SCAN", "starting_structure": "a guess, made by putting other elements into another crystal's structure, and relaxing or resizing it with learned potentials"}, "values": {"plasma_frequency_eV": 3.88, "rms_fermi_velocity_1e5_m_per_s": 3.67, "resistivity_times_mean_free_path_1e-16_ohm_m2": 13.0, "lowest_plasma_frequency_eV": 3.03, "highest_plasma_frequency_eV": 5.06, "resistivity_times_mean_free_path_along_best_axis_1e-16_ohm_m2": 7.93, "resistivity_times_mean_free_path_along_worst_axis_1e-16_ohm_m2": 20.3}, "ground_state": {"method": "r²SCAN", "program": "dft", "energy_above_hull_meV_per_atom": 20, "magnetic_order": "none"}, "notes_on_the_results": {"notes": ["The plasma frequency is 5.06 eV along b, 3.23 at 7° from the normal to the ab plane and 3.03 at 7° from a, with a root mean square of 3.88. On their own k-mesh, these sums have 0.76 states per eV and atom at the Fermi level.", "The resistivity times λ is 7.93 × 10⁻¹⁶ Ω m² along b, 17.8 at 13° from the normal to the ab plane and 20.3 at 13° from a, with a harmonic mean of 13.0."]}, "run_times": {"this_property": ["r²SCAN single point with band energies, 14 runs (18 atoms, 150 k-points): from 27 s (bands at 72 k-points) to 1.7 min (bands at 714 k-points) on 16 vCPUs (AMD EPYC), summing to 17 min.", "BoltzTraP2, band interpolation and Boltzmann transport, 4 runs (18 atoms, 12 bands): from 4 s (473 irreducible k-points) to 12 s (1,313 irreducible k-points) on 4 vCPUs (Intel Xeon), summing to 26 s.", "BoltzTraP2, band interpolation and Boltzmann transport (18 atoms, 12 bands, 3,570 irreducible k-points): 31 s on 32 vCPUs (AMD EPYC).", "Together these used 4.9 vCPU-hours."]}}